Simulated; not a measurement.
{"material": "amorphous Si₆₆Y₃₄ oxynitride with 18% N", "family": "silicate, aluminate and oxynitride glasses", "design": {"Al": 0, "Mg": 0, "Sr": 0, "La": 0, "Y": 34, "Sc": 0, "Ta": 0, "Ti": 0, "nitrogen": 18}, "nominal_atomic_percent": {"Si": 24.64, "Y": 12.69, "O": 51.39, "N": 11.28}, "method": "One small cell of this glass, which a learned potential quenched from the melt. r²SCAN in the DFT code relaxed the atoms without spin, in a cell whose volume the potential had set, and HSE06 was run on the result. A gap lies between a cell's highest filled and lowest empty levels at Γ, so tail and defect states count. The formation energy is from the elements' crystals and O₂ and N₂ molecules, with no correction. The quench is many orders of magnitude faster than any real melt's, and the glass has no hydrogen or pores, so a deposited film may be denser or lighter. This composition may crystallise, unmix or lose nitrogen when it is really melted.", "check_against_measurements": "None of these values has been checked against measurements.", "atoms_in_the_cell": {"N": 9, "O": 41, "Si": 19, "Y": 11}, "shows_crystalline_order": false, "formation_energy_ev_per_atom": -2.858, "r2scan_gap_ev": 4.034, "hse06_gap_ev": 4.963, "relaxation": {"converged": true, "steps": 10, "energy_change_ev": -0.267, "largest_force_left_ev_per_angstrom": 0.049}, "structure_from_the_learned_potential": {"cubic_cell_side_angstrom": 10.243, "positions_angstrom": {"N": [[4.182, 4.379, 0.75], [2.343, 10.235, 8.112], [9.227, 9.366, 0.627], [7.673, 0.137, 2.845], [7.679, 8.652, 8.614], [1.062, 4.97, 7.365], [4.962, 9.136, 7.633], [9.053, 3.925, 6.811], [8.035, 3.914, 9.353]], "O": [[4.151, 2.548, 2.8], [3.905, 3.567, 8.09], [7.234, 2.774, 3.779], [6.579, 5.838, 0.212], [4.853, 6.969, 6.08], [9.145, 1.252, 4.842], [8.053, 5.503, 3.688], [8.279, 8.78, 6.178], [6.496, 9.287, 0.709], [0.214, 5.836, 2.833], [8.715, 4.147, 1.551], [9.178, 6.315, 0.305], [2.509, 6.131, 4.788], [9.921, 8.76, 3.038], [2.26, 0.095, 1.695], [2.603, 7.73, 7.176], [0.932, 2.455, 6.102], [9.9, 6.407, 5.419], [9.969, 1.14, 2.136], [7.856, 0.892, 9.345], [1.951, 8.12, 9.789], [6.582, 7.95, 3.22], [0.651, 2.634, 8.764], [4.475, 6.202, 8.955], [4.931, 5.161, 3.287], [1.523, 1.544, 3.823], [2.413, 4.521, 2.791], [6.662, 5.05, 7.002], [10.032, 3.53, 3.859], [4.553, 7.19, 1.177], [6.523, 2.625, 7.395], [4.469, 1.28, 6.882], [0.183, 8.655, 7.844], [3.744, 9.117, 5.062], [4.376, 0.852, 9.563], [2.249, 7.243, 2.506], [1.411, 2.556, 1.122], [6.421, 0.716, 5.109], [4.59, 3.537, 5.636], [8.84, 6.553, 7.673], [4.839, 9.731, 2.625]], "Si": [[7.615, 3.917, 7.742], [0.414, 3.391, 7.359], [7.843, 9.606, 9.982], [3.951, 0.232, 8.092], [1.815, 5.906, 3.357], [8.924, 8.193, 7.58], [3.999, 8.344, 6.456], [4.889, 2.856, 7.051], [9.829, 5.55, 6.755], [1.385, 1.34, 2.173], [1.75, 8.712, 8.268], [9.197, 9.938, 2.183], [8.099, 5.143, 0.251], [9.273, 4.681, 3.022], [3.97, 4.114, 2.413], [0.241, 2.201, 4.671], [6.405, 9.332, 2.366], [4.867, 5.848, 0.279], [7.624, 1.274, 4.146]], "Y": [[4.322, 7.376, 3.529], [3.15, 5.452, 6.85], [9.387, 2.298, 0.044], [3.053, 2.697, 9.935], [8.577, 7.628, 4.3], [4.195, 0.996, 4.285], [3.756, 9.198, 0.591], [0.433, 7.601, 1.104], [6.914, 0.218, 7.231], [6.401, 4.461, 4.715], [6.239, 6.972, 8.03]]}}, "structure_relaxed_by_dft": {"cubic_cell_side_angstrom": 10.243, "positions_angstrom": {"N": [[4.172, 4.446, 0.788], [2.516, 10.108, 8.629], [9.283, 9.404, 0.613], [7.687, 0.124, 2.83], [7.734, 8.66, 8.608], [1.015, 4.933, 7.364], [5.039, 9.138, 7.652], [8.989, 3.942, 6.752], [8.011, 3.941, 9.326]], "O": [[4.09, 2.546, 2.707], [3.921, 3.597, 8.019], [7.185, 2.752, 3.739], [6.54, 5.877, 0.168], [4.871, 6.981, 6.07], [9.141, 1.265, 4.808], [8.037, 5.519, 3.716], [8.344, 8.773, 6.186], [6.534, 9.249, 0.701], [0.182, 5.855, 2.844], [8.65, 4.177, 1.546], [9.11, 6.342, 0.301], [2.503, 6.118, 4.825], [9.956, 8.806, 3.038], [2.227, 0.073, 1.718], [2.67, 7.811, 7.192], [0.914, 2.473, 6.041], [9.92, 6.432, 5.425], [9.972, 1.187, 2.127], [7.828, 0.882, 9.354], [1.917, 7.886, 9.812], [6.567, 7.956, 3.23], [0.459, 2.501, 8.644], [4.445, 6.248, 8.959], [4.873, 5.174, 3.332], [1.534, 1.609, 3.765], [2.369, 4.511, 2.831], [6.592, 5.038, 6.994], [9.976, 3.537, 3.816], [4.529, 7.241, 1.186], [6.505, 2.593, 7.392], [4.353, 1.24, 6.917], [0.248, 8.649, 7.845], [3.801, 9.168, 5.077], [4.608, 0.949, 9.572], [2.24, 7.224, 2.54], [1.459, 2.519, 1.008], [6.457, 0.688, 5.116], [4.651, 3.284, 5.505], [8.834, 6.541, 7.677], [4.861, 9.782, 2.605]], "Si": [[7.567, 3.914, 7.716], [0.335, 3.36, 7.304], [7.873, 9.595, 9.99], [4.064, 0.216, 8.21], [1.787, 5.911, 3.394], [8.977, 8.178, 7.589], [4.08, 8.376, 6.452], [4.876, 2.791, 7.013], [9.795, 5.545, 6.735], [1.39, 1.365, 2.126], [1.785, 8.641, 8.374], [9.224, 9.968, 2.173], [8.046, 5.154, 0.241], [9.229, 4.705, 3.003], [3.922, 4.14, 2.442], [0.23, 2.214, 4.607], [6.405, 9.318, 2.345], [4.837, 5.908, 0.281], [7.621, 1.268, 4.119]], "Y": [[4.299, 7.41, 3.528], [3.092, 5.516, 6.909], [9.35, 2.299, 0.017], [3.242, 2.712, 9.99], [8.614, 7.666, 4.285], [4.265, 1.072, 4.29], [3.651, 9.222, 0.552], [0.395, 7.564, 1.114], [6.983, 0.196, 7.249], [6.39, 4.451, 4.701], [6.256, 6.961, 8.063]]}}, "run_times": ["a learned potential's quench at 7 K/ps in LAMMPS, 4 melts to a run, 4 runs (399 to 402 atoms): 4,473 to 4,693 s each on 4 vCPUs (AMD EPYC).", "a learned potential's quench of 6 small cells in LAMMPS (83 atoms): 190 s on 4 vCPUs (AMD EPYC).", "r²SCAN relaxation, 6 runs (78 to 83 atoms): 60 to 99 s each on 16 vCPUs (Intel Xeon).", "r²SCAN single point, 6 runs (78 to 83 atoms): 9 to 17 s each on 16 vCPUs (Intel Xeon).", "HSE06 single point, 6 runs (78 to 83 atoms): 19 to 35 s each on 16 vCPUs (Intel Xeon)."]}